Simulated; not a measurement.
{"formula": "Ba3In2Al3", "space_group": "P6_3/mmc", "property": "plasma frequency and Fermi velocity", "method": {"name": "r²SCAN", "program": "The DFT code and BoltzTraP2 26.3.1", "known_error": "In our tests on 28 metals, its plasma frequencies missed the measured ones by 13% in the median and were mostly too high, most of all in the magnets Fe and FeSn, at 1.7 and 2.6 times the measured."}, "notes": ["BoltzTraP2 interpolated the bands from 240 irreducible k-points. The sums over the Fermi surface are at 300 K, without spin–orbit coupling. The plasma frequency is Drude's, unscreened. All electrons are taken to have one mean free path λ, which isn't calculated. Correlations that make electrons heavier are left out."], "values": {"plasma_frequency_eV": 2.34, "rms_fermi_velocity_1e5_m_per_s": 3.75, "resistivity_times_mean_free_path_1e-16_ohm_m2": 37.0, "lowest_plasma_frequency_eV": 2.17, "highest_plasma_frequency_eV": 2.65, "resistivity_times_mean_free_path_along_best_axis_1e-16_ohm_m2": 29.0, "resistivity_times_mean_free_path_along_worst_axis_1e-16_ohm_m2": 42.9}, "structure": {"cell": {"a": 6.153, "c": 15.094}, "sites": [["Ba", "2a", 0, 0, 0], ["Ba", "4f", "1/3", "2/3", 0.1288], ["In", "4f", "1/3", "2/3", 0.6104], ["Al", "6h", 0.8495, 0.699, 0.25]], "relaxed_in": "r²SCAN", "starting_structure": "a guess, made by putting other elements into another crystal's structure, and relaxing or resizing it with learned potentials"}, "ground_state": {"method": "r²SCAN", "program": "dft", "energy_above_hull_meV_per_atom": 5, "magnetic_order": "none"}, "notes_on_the_results": {"notes": ["The plasma frequency is 2.17 eV in the ab plane and 2.65 along c, with a root mean square of 2.34. On their own k-mesh, these sums have 0.46 states per eV and atom at the Fermi level.", "The resistivity times λ is 42.9 × 10⁻¹⁶ Ω m² in the ab plane and 29.0 along c, with a harmonic mean of 37.0."]}, "run_times": {"this_property": ["r²SCAN single point with band energies, 7 runs (16 atoms, 147 k-points): from 8 s (bands at 20 k-points) to 36 s (bands at 320 k-points) on 16 vCPUs (AMD EPYC), summing to 2.6 min.", "BoltzTraP2, band interpolation and Boltzmann transport, 4 runs (16 atoms): from 5 s (7 bands, 20 irreducible k-points) to 8 s (8 bands, 108 irreducible k-points) on 4 vCPUs (Intel Xeon), summing to 25 s.", "Together these used 43 vCPU-minutes."]}}